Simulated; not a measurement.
{"formula": "SrPdGeN", "space_group": "P4/nmm", "property": "plasma frequency and Fermi velocity", "method": {"name": "r²SCAN", "program": "The DFT code and BoltzTraP2 26.3.1", "known_error": "In our tests on 28 metals, its plasma frequencies missed the measured ones by 13% in the median and were mostly too high, most of all in the magnets Fe and FeSn, at 1.7 and 2.6 times the measured."}, "notes": ["BoltzTraP2 interpolated the bands from 858 irreducible k-points. The sums over the Fermi surface are at 300 K, without spin–orbit coupling. The plasma frequency is Drude's, unscreened. All electrons are taken to have one mean free path λ, which isn't calculated. Correlations that make electrons heavier are left out."], "structure": {"origin_choice": 2, "cell": {"a": 3.956, "c": 9.17}, "sites": [["Sr", "2c", 0.25, 0.25, 0.3615], ["Pd", "2a", 0.75, 0.25, 0], ["Ge", "2c", 0.25, 0.25, 0.8322], ["N", "2c", 0.25, 0.25, 0.6363]], "relaxed_in": "r²SCAN", "starting_structure": "a guess, made by putting other elements into another crystal's structure, and relaxing or resizing it with learned potentials"}, "values": {"plasma_frequency_eV": 3.39, "rms_fermi_velocity_1e5_m_per_s": 5.85, "resistivity_times_mean_free_path_1e-16_ohm_m2": 26.0, "lowest_plasma_frequency_eV": 2.54, "highest_plasma_frequency_eV": 3.75, "resistivity_times_mean_free_path_along_best_axis_1e-16_ohm_m2": 22.3, "resistivity_times_mean_free_path_along_worst_axis_1e-16_ohm_m2": 39.0}, "ground_state": {"method": "r²SCAN", "program": "dft", "energy_above_hull_meV_per_atom": 0, "magnetic_order": "none"}, "notes_on_the_results": {"notes": ["The plasma frequency is 3.75 eV in the ab plane and 2.54 along c, with a root mean square of 3.39. On their own k-mesh, these sums have 0.23 states per eV and atom at the Fermi level.", "The resistivity times λ is 22.3 × 10⁻¹⁶ Ω m² in the ab plane and 39.0 along c, with a harmonic mean of 26.0."]}, "run_times": {"this_property": ["r²SCAN single point with band energies, 2 runs (8 atoms, 294 k-points): 14 s (bands at 72 k-points) and 14 s (bands at 147 k-points) on 4 vCPUs (AMD EPYC).", "r²SCAN single point with band energies, 5 runs (8 atoms, 294 k-points): from 12 s (bands at 320 k-points) to 20 s (bands at 858 k-points) on 16 vCPUs (AMD EPYC), summing to 73 s.", "BoltzTraP2, band interpolation and Boltzmann transport, 4 runs (8 atoms, 4 bands): from 5 s (147 irreducible k-points) to 9 s (858 irreducible k-points) on 4 vCPUs (AMD EPYC), summing to 27 s.", "Together these used 23 vCPU-minutes."]}}